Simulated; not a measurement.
{"formula": "Nb2NiTe6", "space_group": "C2/m", "property": "Bader charges", "method": {"name": "r²SCAN+rVV10, with Bader's analysis of the density", "program": "our DFT code", "known_error": "In our tests on over 100 crystals, our DFT code's and VASP's mean charges of an element differed by 0.01 e in the median, and by about 0.3 e at most, in perchlorates, where our DFT code's match a calculation with all the electrons."}, "notes": ["Sites are numbered by element in the order of the structure's list, and are given only where an element's atoms differ by 0.05 e or more.", "A Bader charge is not an oxidation state: in a salt it's usually smaller, and in an alloy it also counts how the atoms share the space.", "Our own script averages the atoms' charges, and gives any maximum of the density on a bond between two like atoms of a non-metal or metalloid to those atoms.", "Electrons between the atoms, as in an electride, count as an atom's unless the density has a maximum there.", "The values leave out spin–orbit coupling."], "structure": {"cell": {"a": 13.74, "b": 3.591, "c": 11.188, "beta": 118.6}, "sites": [["Ni", "2a", 0, 0, 0], ["Nb", "4i", 0.3296, 0, 0.7187], ["Te", "4i", -0.0043, 0, 0.2224], ["Te", "4i", 0.2068, 0, 0.1154], ["Te", "4i", 0.3385, 0, 0.461]], "relaxed_in": "r²SCAN+rVV10", "starting_structure": "a guess, made by putting other elements into a structure that a learned potential had relaxed, and scaling its cell"}, "values": {"mean_charges_e": {"Ni": 0.07, "Nb": 1.25, "Te": -0.43}, "charges_of_unlike_sites_e": {"Te1": -0.39, "Te2": -0.41, "Te3": -0.49}, "mean_basin_volumes_Å3": {"Ni": 15.3, "Nb": 15.1, "Te": 32.8}}, "ground_state": {"method": "r²SCAN+rVV10", "program": "our DFT code", "energy_above_hull_meV_per_atom": 45, "magnetic_order": "none"}, "run_times": {"this_property": ["Our DFT code, r²SCAN+rVV10 single point with Bader charges (9 atoms, 400 k-points): 19 s on 16 vCPUs (AMD EPYC)."]}}